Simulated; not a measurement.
{"film": "amorphous In–Ga–Zn oxide (In:Ga:Zn = 2:2:1)", "defect": "one added F", "series": "Added F atoms in amorphous In–Ga–Zn oxide (In:Ga:Zn = 2:2:1), from site to site", "method": "Plane-wave PAW DFT in our DFT code, at the one k-point (¼, ¼, ¼) and at the film's own fixed lattice. r²SCAN found the structures, with the middle of a smooth cutoff at 330 eV in the searches and then at 540 eV. HSE06, DD-PBE0 and HISS are single points at those structures, at 510 eV. DD-PBE0 has 1/ε∞ = 0.278 of exact exchange, by the film's calculated ε∞, and HISS is a double range-separated hybrid. An even number of electrons was relaxed without spin, and then tested for a lower magnetic state in r²SCAN, but not in the hybrids. \"HSE06, relaxed\" is no single point, but has each structure converged again in HSE06. At each charge DFT relaxed starting structures about the site. Where a first round of those gave a form of the wanted sort, with an even number of electrons, a learned potential proposed more. The lowest form of that sort was taken, which needn't be the lowest in the cell. Where hops were searched, it then settled, step by step, into any lower minimum that it reaches with its charge kept, either over less than 0.2 eV or, if that minimum is no hop away, by a way no higher than its lowest hop. The film wasn't annealed about it. Only the ion F⁻ was searched, between the film's atoms or in the place of an O that it pushes out. The first starts lay within about 3.5 Å of the chosen O, and were followed wherever they relaxed to. A hop moves the defect by over 1.5 Å, or changes which anions are bonded to each other. It keeps its charge all the way, and in r²SCAN has a barrier back of at least 0.15 eV. Ways on which the charge leaves for a band weren't aimed at, and don't count. A move of under 2.5 Å counts only if the ion both loses a metal and gains one. Changing places with an O was hardly searched. A hop may only cross the void that it's in, and leaving that can take several times as much, so the lowest doesn't show how mobile it is. A hop's barrier is r²SCAN's highest saddle over the start, with no zero-point energy or correction for images. Where it has several, those within 0.1 eV of that one were tested too, and some lower ones, as where its prefactor is large. Its rate adds the waiting time over any of them that lengthens the wait by a quarter or more in some method. An untested one may still be the slowest. A rate is along that one way, and counts no time in any minimum but the start. A hop's end may fall further. A single hop may be undone, so these aren't the activation energies of diffusion. Climbing-image nudged elastic bands (NEBs) ran towards the likeliest neighbouring minima. A saddle was sought at each hump, and any that converged was relaxed down both sides, until saddles, or NEBs with no hump, joined the two ends, or a few rounds had run. The lowest hops found are given, with each sort of end in turn. Rates are from harmonic transition-state theory with quantum modes and no thermal expansion, times Skodje and Truhlar's tunnelling factor for a parabolic barrier. A prefactor is one saddle's rate divided by exp(−barrier/kT), so it includes the zero-point energy, which the barrier leaves out. Every method's rate has r²SCAN's prefactor, in which any other mode within 15 cm⁻¹ of zero counts as 15. The modes are the whole cell's, at the lower cutoff. Structures and charges are r²SCAN's. A way that was still unjoined after a few rounds of NEBs was dropped, unless those put it under every joined hop, in which case more were run. In, Ga and Zn count as bonded to O, F or N within 2.65, 2.35 and 2.5 Å, and to Cl within 0.35 more. Two anions are bonded within 2.1 Å, or 2.3 with Cl. A metal's count of O leaves out an added O₂. Its bond to O is broken or made if it passes that length by 0.15 Å on both sides.", "film's_making": "The film is modelled by 8 cubic, periodic and stoichiometric cells of 168 atoms, with no surface and no hydrogen of their own. A learned potential cooled each from a melt, at 10 K/ps from 1,900 to 700 K, at no pressure. r²SCAN relaxed the cells to zero pressure, though a cube keeps a shear stress of about 1 GPa, and aged them: it put a vacancy (neutral, and +2) or a proton at each O, or a hydride beside each metal atom, relaxed, undid that and relaxed again, and kept any form that was over 0.04 eV lower with no O–O or metal–metal bond. A wider search can still find lower ones. A sputtered or ALD film isn't made so, and its structure may differ.", "known_errors": "At 14 sites of seven such defects in two compositions, r²SCAN's search was repeated with about twice the starts and paths. Two, of F and Cl in an O's place, found lower starts and hadn't ended. Of the others' 14 lowest barriers, eight stayed within 0.05 eV, and six fell, by 3 to 23%, so a lower hop is often missed. Converged again in cells four times as large, in r²SCAN at the lower cutoff, 13 barriers moved by 0.06 eV (root mean square; 4% of their mean), and one of them by about 20%. Another, which moves 26 atoms, didn't converge there. At the same structures, 94 r²SCAN barriers, none of them O₂'s, differed in VASP by 0.05 eV (root mean square; 4% of their mean), and the oxide ion's by 9%. Against the RPA at the same structures, 131 barriers of F, Cl, N₂ and the oxide ion differed by 8% in r²SCAN, 4% in HSE06, 5% in DD-PBE0 and 14% in HISS (root mean squares, over their mean of 1.3 eV). These defects' prefactors weren't tested, and nor was the harmonic approximation.", "lab_check": "We know of no measured barrier or rate that is surely this defect's, so these values are unchecked.", "cell": {"atoms": "In28 Ga28 Zn14 O98", "side_Å": 13.03, "film's_density_g/cm³": 5.88}, "site": "cell 6, site 159, an O that was chosen at random, apart from its cell's others", "charges": [{"charge": "−1", "start": {"it_is": "a fluoride ion", "its_anions": [{"atom": "F", "its_metals_(and_how_many_O_each_has)": "Zn at 2.09 Å (3 O), In at 2.27 Å (5 O), In at 2.32 Å (5 O)", "Bader_charge_e": -0.8}]}, "search": "21 relaxations at neighbouring places, 19 NEBs and 13 saddles, some of which may be the same", "hops": [{"hop": "F moves to another place", "its_move_Å": 2.46, "its_metals": {"kept": "Zn", "lost": "In2", "gained": "In"}, "saddles_on_the_way": 1, "film's_change": {"furthest_move": "F by 2.46 Å", "move_over_0.5_Å": "1 F, 4 O and 1 In", "bonds_broken": "1 In–O, 2 Ga–O and 1 Zn–O", "bonds_made": "4 In–O and 2 Zn–O"}, "saddle": {"its_unstable_mode_moves_most": "O", "its_anions": [{"atom": "F", "its_metals_(and_how_many_O_each_has)": "Zn at 2.00 Å (3 O), In at 2.23 Å (5 O), In at 2.56 Å (5 O)", "Bader_charge_e": -0.8}], "moving_O's_metals": "Ga at 1.81 Å (4 O), Ga at 1.91 Å (5 O), Ga at 2.19 Å (5 O), In at 2.61 Å (7 O)", "atoms_within_3.5_Å_of_the_moving_O_xyz": "O 0.00 0.00 0.00; Ga -1.06 1.35 -0.58; Ga 1.78 -0.45 0.52; Ga -0.62 -2.10 -0.21; O 1.24 -2.24 0.06; In -1.04 0.04 2.40; O -2.09 1.31 0.99; O 1.27 -0.73 2.34; O -1.83 -1.56 -1.45; O -1.33 -1.95 1.55; O 2.60 1.22 0.34; O -0.51 3.07 -0.37; O 1.03 1.74 -2.39; O -2.30 1.28 -1.94; In 1.59 2.88 -0.29", "imaginary_wavenumber_cm⁻¹": 58}, "end": {"it_is": "a fluoride ion", "its_anions": [{"atom": "F", "its_metals_(and_how_many_O_each_has)": "Zn at 1.96 Å (3 O), In at 2.10 Å (5 O)", "Bader_charge_e": -0.8}]}, "end_over_the_start_eV": {"r²SCAN": 0.07, "HSE06": -0.01, "DD-PBE0": -0.06, "HISS": -0.17, "HSE06, relaxed": 0.0}, "barrier_eV": {"r²SCAN": 0.4, "HSE06": 0.37, "DD-PBE0": 0.35, "HISS": 0.34, "HSE06, relaxed": 0.38}, "barrier's_range_across_methods": {"eV": 0.06, "percent_of_their_mean": 17}, "zero-point_change_eV": 0.03, "rates": {"100 °C": {"prefactor_THz": 0.39, "log10_of_the_rate_per_second": {"r²SCAN": 6.2, "HSE06": 6.6, "DD-PBE0": 6.9, "HISS": 7.1, "HSE06, relaxed": 6.5}, "range_in_decades": 0.8}, "250 °C": {"prefactor_THz": 0.45, "log10_of_the_rate_per_second": {"r²SCAN": 7.8, "HSE06": 8.1, "DD-PBE0": 8.3, "HISS": 8.4, "HSE06, relaxed": 8.0}, "range_in_decades": 0.6}, "400 °C": {"prefactor_THz": 0.48, "log10_of_the_rate_per_second": {"r²SCAN": 8.7, "HSE06": 8.9, "DD-PBE0": 9.1, "HISS": 9.2, "HSE06, relaxed": 8.9}, "range_in_decades": 0.5}}}, {"hop": "F moves to another place", "its_move_Å": 3.17, "its_metals": {"kept": "none", "lost": "In2Zn", "gained": "In2Ga"}, "saddles_on_the_way": 2, "film's_change": {"furthest_move": "F by 3.17 Å", "move_over_0.5_Å": "1 F, 12 O, 1 Zn and 3 Ga", "bonds_broken": "1 In–O, 4 Ga–O and 4 Zn–O", "bonds_made": "4 In–O, 2 Ga–O and 2 Zn–O"}, "saddle": {"its_unstable_mode_moves_most": "O", "its_anions": [{"atom": "F", "its_metals_(and_how_many_O_each_has)": "Ga at 1.93 Å (3 O), Zn at 2.00 Å (3 O)", "Bader_charge_e": -0.79}], "moving_O's_metals": "In at 2.10 Å (5 O), In at 2.13 Å (6 O), In at 2.41 Å (6 O)", "atoms_within_3.5_Å_of_the_moving_O_xyz": "O 0.00 0.00 0.00; In 1.34 1.61 -0.12; In 0.14 -1.41 1.59; In -0.36 -0.45 -2.34; Ga -1.64 1.34 1.29; O 0.30 1.61 -2.08; O -0.69 0.40 2.68; F -1.80 2.18 -0.44; O -2.23 -1.44 -1.63; O -1.96 -2.20 1.16; O 2.36 -1.23 1.81; O -3.13 0.35 0.99; Ga -3.06 -1.23 0.03; O 1.49 2.11 2.07; O 0.61 -3.30 0.79", "imaginary_wavenumber_cm⁻¹": 115}, "end": {"it_is": "a fluoride ion", "its_anions": [{"atom": "F", "its_metals_(and_how_many_O_each_has)": "Ga at 1.95 Å (4 O), In at 2.27 Å (5 O), In at 2.37 Å (5 O)", "Bader_charge_e": -0.8}]}, "end_over_the_start_eV": {"r²SCAN": 0.13, "HSE06": 0.34, "DD-PBE0": 0.39, "HISS": 0.59, "HSE06, relaxed": 0.33}, "barrier_eV": {"r²SCAN": 0.9, "HSE06": 0.96, "DD-PBE0": 0.99, "HISS": 1.15, "HSE06, relaxed": 0.97}, "barrier's_range_across_methods": {"eV": 0.26, "percent_of_their_mean": 26}, "zero-point_change_eV": -0.03, "rates": {"100 °C": {"prefactor_THz": 13.0, "log10_of_the_rate_per_second": {"r²SCAN": 1.0, "HSE06": 0.2, "DD-PBE0": -0.3, "HISS": -2.5, "HSE06, relaxed": 0.1}, "range_in_decades": 3.5}, "250 °C": {"prefactor_THz": 12.0, "log10_of_the_rate_per_second": {"r²SCAN": 4.4, "HSE06": 3.8, "DD-PBE0": 3.5, "HISS": 2.0, "HSE06, relaxed": 3.8}, "range_in_decades": 2.5}, "400 °C": {"prefactor_THz": 11.0, "log10_of_the_rate_per_second": {"r²SCAN": 6.3, "HSE06": 5.9, "DD-PBE0": 5.6, "HISS": 4.4, "HSE06, relaxed": 5.8}, "range_in_decades": 1.9}}, "notes": ["Much of the cell rearranges on the way, so its barrier and prefactor may depend strongly on the cell's size."]}], "barriers_of_the_other_hops_that_were_found,_in_r²SCAN_at_the_lower_cutoff_eV": [1.28]}], "note_on_the_runs": "A run of rough relaxations has up to four, with the time of all and the steps of the longest.", "run_times": ["rough r²SCAN relaxations of a search, in our DFT code, 6 runs (169 atoms): 293 to 1,884 s each on 4 vCPUs (AMD EPYC, Intel Xeon).", "rough r²SCAN bands, with their saddles and descents, in our DFT code, 19 runs (169 atoms): 250 to 4,830 s each on 4 vCPUs (AMD EPYC, Intel Xeon).", "r²SCAN saddle search and single point, in our DFT code, 2 runs (169 atoms): 303 to 982 s each on 8 vCPUs (AMD EPYC, Intel Xeon).", "single points in HSE06, DD-PBE0, HISS, with the search for lower states, in our DFT code, 4 runs (169 atoms): 43 to 52 s each on one H100.", "HSE06 saddle search and single point, in our DFT code, 2 runs (169 atoms): 34 to 39 s each on one H100.", "r²SCAN relaxation and single point, in our DFT code, 2 runs (169 atoms): 252 to 535 s each on 8 vCPUs (AMD EPYC, Intel Xeon).", "HSE06 relaxation and single point, in our DFT code, 2 runs (169 atoms): 24 to 32 s each on one H100.", "the whole cell's rough r²SCAN force constants, by finite differences, in our DFT code, 3 runs (169 atoms): 212 to 243 s each on one H100."]}